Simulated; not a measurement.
{"formula": "Ga2Al2As2O9", "space_group": "Pbam", "property": "phonon spectrum", "method": {"name": "harmonic phonons by finite displacements in r²SCAN", "program": "The DFT code for the forces and phonopy 4.13 for the interpolation, with our own scripts for the force constants and sums", "known_error": "In our tests of r²SCAN on insulators without moments, the highest optical frequency at Γ, without any longitudinal shift, was typically 1.3% from the measured one (91 crystals) and the entropy at 298 K 1.2% (62), with nine in ten within about 6 and 4%, but one soft polar mode was 30% too low."}, "notes": ["The force constants are from frozen waves at 8 distinct wavevectors, on a superlattice that is at least 11 Å across.", "The LO–TO splitting is from Born charges and ε∞ found by perturbation theory with r²SCAN.", "The optical frequencies at Γ are without the shift of the longitudinal modes.", "The sums over the modes are given whether or not the crystal survives to each temperature, and leave out anharmonicity and thermal expansion.", "An instability between the calculated wavevectors could be missed, as could a weak one to a uniform strain.", "The Debye temperature is that of a Debye spectrum with the same mean frequency, and can lie far from the usual one, which rests on the sound waves.", "The dispersion's lines are in the reciprocal axes of the conventional cell, and run from Γ up to the wave that doubles the primitive cell. A point with * is interpolated, which is least sure for the lowest branches, and can make a real mode imaginary. At ζ = 0 the longitudinal modes have their shift for that direction.", "Wavevectors q are in the reciprocal axes of the conventional cell.", "The remaining notes are on the crystal's structure and ground state.", "The gap in r²SCAN is typically 20 to 30% too narrow, by our tests."], "structure": {"cell": {"a": 7.787, "b": 7.935, "c": 5.645}, "sites": [["Ga", "4g", 0.1559, 0.3376, 0], ["Al", "4e", 0, 0, 0.245], ["As", "4h", 0.1892, 0.6851, 0.5], ["O", "2c", 0, 0.5, 0], ["O", "4g", 0.1177, 0.8988, 0], ["O", "4h", 0.1354, 0.9082, 0.5], ["O", "8i", 0.1501, 0.1942, 0.2664]], "relaxed_in": "r²SCAN", "starting_structure": "a guess, made by putting other elements into another crystal's structure, and relaxing or resizing it with learned potentials"}, "values": {"has_imaginary_modes": false, "highest_frequency_cm-1": 952, "optical_frequencies_at_gamma_cm-1": [100, 110, 110, 114, 121, 124, 131, 143, 151, 151, 153, 174, 180, 182, 198, 199, 202, 204, 207, 209, 212, 216, 230, 231, 235, 236, 250, 256, 269, 286, 287, 307, 310, 323, 327, 331, 343, 349, 376, 379, 389, 392, 393, 393, 412, 416, 426, 434, 440, 444, 480, 500, 501, 502, 504, 519, 519, 520, 538, 542, 545, 571, 572, 584, 591, 606, 607, 611, 616, 624, 629, 634, 652, 654, 664, 681, 705, 741, 742, 753, 755, 767, 794, 836, 857, 928, 933], "highest_longitudinal_frequency_at_gamma_cm-1": 952, "frequencies_at_zone_boundary_cm-1": {"q = (1/2, 1/2, 0)": [73, 73, 88, 88, 95, 95, 97, 97, 136, 136, 139, 139, 156, 156, 184, 184, 193, 193, 198, 198, 200, 200, 201, 201, 227, 227, 247, 247, 248, 248, 250, 250, 299, 299, 307, 307, 315, 315, 344, 344, 348, 348, 374, 374, 385, 385, 424, 424, 434, 434, 451, 451, 463, 463, 467, 467, 505, 505, 528, 528, 544, 544, 565, 565, 578, 578, 585, 585, 607, 607, 613, 613, 640, 640, 641, 641, 658, 658, 684, 684, 755, 755, 771, 771, 809, 809, 840, 840, 935, 935], "q = (1/2, 0, 0)": [75, 75, 78, 78, 115, 115, 124, 124, 132, 132, 134, 134, 148, 148, 162, 162, 189, 189, 194, 194, 198, 198, 210, 210, 224, 224, 235, 235, 248, 248, 260, 260, 298, 298, 308, 308, 328, 328, 349, 349, 351, 351, 378, 378, 384, 384, 412, 412, 432, 432, 454, 454, 465, 465, 485, 485, 512, 512, 523, 523, 532, 532, 546, 546, 583, 583, 586, 586, 607, 607, 613, 613, 634, 634, 647, 647, 662, 662, 690, 690, 754, 754, 761, 761, 801, 801, 852, 852, 936, 936], "q = (0, 1/2, 0)": [82, 82, 82, 82, 94, 94, 105, 105, 139, 139, 141, 141, 159, 159, 168, 168, 187, 187, 195, 195, 203, 203, 212, 212, 217, 217, 230, 230, 263, 263, 270, 270, 286, 286, 292, 292, 326, 326, 349, 349, 359, 359, 385, 385, 386, 386, 405, 405, 430, 430, 449, 449, 463, 463, 480, 480, 498, 498, 541, 541, 543, 543, 561, 561, 578, 578, 584, 584, 613, 613, 627, 627, 640, 640, 650, 650, 660, 660, 691, 691, 745, 745, 758, 758, 792, 792, 846, 846, 942, 942], "q = (0, 0, 1/2)": [87, 88, 94, 108, 110, 114, 119, 121, 143, 149, 155, 157, 157, 170, 174, 177, 177, 186, 187, 197, 199, 202, 202, 211, 219, 230, 233, 239, 243, 250, 294, 306, 307, 316, 322, 327, 328, 337, 359, 365, 365, 376, 396, 398, 399, 403, 414, 414, 414, 423, 423, 426, 455, 465, 473, 477, 484, 488, 488, 506, 515, 533, 545, 555, 555, 570, 579, 590, 598, 608, 629, 637, 643, 652, 675, 675, 680, 709, 710, 724, 731, 742, 748, 777, 785, 786, 833, 851, 924, 927], "q = (0, 1/2, 1/2)": [91, 91, 100, 100, 109, 109, 135, 135, 149, 149, 150, 150, 161, 161, 167, 167, 181, 181, 189, 189, 201, 201, 223, 223, 224, 224, 231, 231, 243, 243, 298, 298, 311, 311, 313, 313, 332, 332, 355, 355, 381, 381, 394, 394, 402, 402, 417, 417, 420, 420, 447, 447, 448, 448, 472, 472, 481, 481, 511, 511, 520, 520, 552, 552, 561, 561, 576, 576, 613, 613, 636, 636, 644, 644, 662, 662, 702, 702, 730, 730, 741, 741, 745, 745, 784, 784, 842, 842, 928, 928], "q = (1/2, 0, 1/2)": [91, 91, 92, 92, 121, 121, 131, 131, 150, 150, 151, 151, 163, 163, 172, 172, 179, 179, 180, 180, 201, 201, 216, 216, 219, 219, 229, 229, 257, 257, 307, 307, 310, 310, 315, 315, 336, 336, 344, 344, 375, 375, 392, 392, 403, 403, 415, 415, 418, 418, 447, 447, 461, 461, 471, 471, 492, 492, 507, 507, 509, 509, 558, 558, 562, 562, 569, 569, 605, 605, 621, 621, 669, 669, 671, 671, 691, 691, 700, 700, 751, 751, 771, 771, 773, 773, 840, 840, 928, 928], "q = (1/2, 1/2, 1/2)": [91, 91, 102, 102, 130, 130, 137, 137, 140, 140, 141, 141, 151, 151, 165, 165, 181, 181, 202, 202, 205, 205, 207, 207, 223, 223, 231, 231, 249, 249, 305, 305, 307, 307, 317, 317, 338, 338, 352, 352, 371, 371, 389, 389, 414, 414, 414, 414, 421, 421, 444, 444, 447, 447, 471, 471, 479, 479, 494, 494, 536, 536, 553, 553, 564, 564, 567, 567, 622, 622, 630, 630, 650, 650, 668, 668, 690, 690, 705, 705, 752, 752, 774, 774, 775, 775, 835, 835, 930, 930]}, "dispersion_cm-1": {"(ζ, 0, 0)": {"ζ = 0": [0, 0, 0, 100, 110, 110, 119, 121, 124, 131, 143, 151, 151, 162, 174, 180, 193, 198, 199, 202, 204, 207, 210, 211, 216, 230, 231, 235, 237, 250, 256, 269, 286, 287, 307, 310, 323, 327, 331, 343, 349, 379, 379, 389, 393, 393, 404, 412, 416, 426, 434, 440, 480, 487, 500, 501, 502, 515, 519, 519, 520, 538, 542, 545, 571, 572, 591, 606, 607, 611, 612, 616, 624, 634, 652, 653, 654, 664, 681, 705, 741, 752, 753, 767, 794, 831, 836, 857, 928, 945], "ζ = 1/4*": [41, 44, 60, 95, 111, 113, 117, 120, 127, 132, 139, 144, 156, 163, 166, 170, 183, 195, 199, 200, 200, 204, 209, 215, 219, 221, 231, 233, 247, 250, 253, 273, 289, 292, 307, 312, 327, 328, 333, 345, 349, 369, 377, 380, 390, 398, 400, 418, 425, 427, 438, 445, 480, 484, 486, 488, 510, 512, 520, 523, 524, 540, 544, 546, 574, 575, 590, 599, 609, 609, 610, 614, 626, 640, 644, 652, 659, 664, 683, 700, 746, 756, 756, 763, 795, 817, 846, 856, 930, 942], "ζ = 1/2": [75, 75, 78, 78, 115, 115, 124, 124, 132, 132, 134, 134, 148, 148, 162, 162, 189, 189, 194, 194, 198, 198, 210, 210, 224, 224, 235, 235, 248, 248, 260, 260, 298, 298, 308, 308, 328, 328, 349, 349, 351, 351, 378, 378, 384, 384, 412, 412, 432, 432, 454, 454, 465, 465, 485, 485, 512, 512, 523, 523, 532, 532, 546, 546, 583, 583, 586, 586, 607, 607, 613, 613, 634, 634, 647, 647, 662, 662, 690, 690, 754, 754, 761, 761, 801, 801, 852, 852, 936, 936]}, "(0, ζ, 0)": {"ζ = 0": [0, 0, 0, 100, 110, 113, 114, 121, 124, 131, 143, 151, 153, 153, 180, 182, 184, 198, 199, 204, 206, 207, 209, 211, 216, 230, 231, 235, 236, 250, 256, 276, 286, 287, 307, 310, 327, 331, 334, 343, 349, 376, 379, 389, 392, 393, 393, 412, 416, 426, 434, 440, 444, 497, 501, 502, 504, 507, 519, 520, 538, 542, 545, 571, 572, 584, 591, 606, 607, 611, 616, 624, 629, 633, 652, 654, 660, 664, 681, 705, 742, 752, 755, 767, 784, 794, 836, 857, 933, 952], "ζ = 1/4*": [44, 44, 61, 96, 99, 105, 113, 115, 131, 132, 143, 144, 158, 164, 171, 180, 185, 188, 199, 200, 205, 210, 211, 212, 212, 221, 223, 241, 248, 253, 263, 276, 286, 287, 299, 304, 325, 331, 339, 345, 350, 373, 381, 388, 388, 392, 396, 410, 427, 430, 433, 446, 449, 485, 489, 491, 498, 502, 532, 538, 539, 542, 545, 572, 576, 576, 591, 592, 612, 613, 619, 629, 632, 637, 648, 656, 657, 663, 683, 701, 743, 750, 756, 763, 787, 794, 839, 854, 935, 949], "ζ = 1/2": [82, 82, 82, 82, 94, 94, 105, 105, 139, 139, 141, 141, 159, 159, 168, 168, 187, 187, 195, 195, 203, 203, 212, 212, 217, 217, 230, 230, 263, 263, 270, 270, 286, 286, 292, 292, 326, 326, 349, 349, 359, 359, 385, 385, 386, 386, 405, 405, 430, 430, 449, 449, 463, 463, 480, 480, 498, 498, 541, 541, 543, 543, 561, 561, 578, 578, 584, 584, 613, 613, 627, 627, 640, 640, 650, 650, 660, 660, 691, 691, 745, 745, 758, 758, 792, 792, 846, 846, 942, 942]}, "(0, 0, ζ)": {"ζ = 0": [0, 0, 0, 100, 110, 114, 121, 123, 124, 131, 143, 151, 151, 153, 174, 180, 182, 199, 202, 204, 207, 209, 211, 216, 220, 230, 231, 235, 236, 250, 257, 269, 286, 287, 307, 321, 323, 327, 331, 343, 349, 376, 379, 389, 392, 393, 393, 412, 416, 426, 434, 440, 444, 480, 500, 501, 502, 504, 519, 519, 520, 538, 545, 571, 572, 575, 584, 591, 606, 611, 616, 624, 629, 634, 652, 652, 664, 681, 705, 741, 742, 753, 755, 767, 791, 794, 836, 857, 928, 933], "ζ = 1/4*": [55, 59, 85, 101, 106, 112, 127, 129, 133, 148, 151, 152, 156, 158, 164, 172, 186, 189, 195, 196, 204, 206, 211, 214, 218, 223, 228, 241, 259, 271, 273, 280, 285, 298, 313, 313, 325, 331, 346, 353, 358, 372, 384, 388, 389, 392, 408, 409, 413, 434, 435, 447, 457, 474, 484, 488, 492, 498, 504, 516, 538, 542, 543, 546, 548, 567, 588, 593, 600, 613, 614, 624, 642, 644, 668, 669, 669, 698, 707, 732, 736, 748, 752, 771, 789, 790, 834, 854, 926, 930], "ζ = 1/2": [87, 88, 94, 108, 110, 114, 119, 121, 143, 149, 155, 157, 157, 170, 174, 177, 177, 186, 187, 197, 199, 202, 202, 211, 219, 230, 233, 239, 243, 250, 294, 306, 307, 316, 322, 327, 328, 337, 359, 365, 365, 376, 396, 398, 399, 403, 414, 414, 414, 423, 423, 426, 455, 465, 473, 477, 484, 488, 488, 506, 515, 533, 545, 555, 555, 570, 579, 590, 598, 608, 629, 637, 643, 652, 675, 675, 680, 709, 710, 724, 731, 742, 748, 777, 785, 786, 833, 851, 924, 927]}}, "density_of_states": {"bin_width_cm-1": 50, "percent_of_modes": [0, 4, 8, 10, 9, 5, 7, 7, 7, 7, 6, 6, 6, 5, 3, 5, 2, 0, 2]}, "mean_frequency_cm-1": 415, "mean_frequency_by_element_cm-1": {"Ga": 254, "Al": 428, "As": 243, "O": 487}, "debye_temperature_of_the_mean_frequency_K": 797, "widest_gap_cm-1": 67, "branch_groups": [{"branches": 88, "range_cm-1": [0, 857], "kinetic_energy_percent": {"O": 59, "Al": 14, "As": 14, "Ga": 13}}, {"branches": 2, "range_cm-1": [924, 952], "kinetic_energy_percent": {"O": 92}}], "zero_point_energy_meV_per_atom": 77.2, "vibrational_free_energy_meV_per_atom": {"50 K": 77, "100 K": 76, "200 K": 69, "298 K": 55, "600 K": -21, "1000 K": -175}, "vibrational_entropy_J_per_K_mol_atoms": {"50 K": 0.8, "100 K": 3.6, "200 K": 10.3, "298 K": 16.5, "600 K": 30.8, "1000 K": 42.8}, "isochoric_heat_capacity_J_per_K_mol_atoms": {"50 K": 2.1, "100 K": 6.4, "200 K": 13.4, "298 K": 17.7, "600 K": 22.6, "1000 K": 24.0}, "isochoric_specific_heat_at_298_K_J_per_g_K": 0.544, "mean_on_site_force_constant_N_per_m": {"Ga": 366, "Al": 329, "As": 367, "O": 272}, "rms_displacement_along_one_axis_at_298_K_Å": {"Ga": 0.066, "Al": 0.063, "As": 0.066, "O": 0.087}, "rms_displacement_along_one_axis_at_0_K_Å": {"Ga": 0.036, "Al": 0.043, "As": 0.036, "O": 0.056}, "rms_displacement_by_axis_at_298_K_Å": {"Ga": {"a": 0.065, "b": 0.067, "c": 0.065}, "Al": {"a": 0.067, "b": 0.066, "c": 0.055}, "As": {"a": 0.065, "b": 0.064, "c": 0.067}, "O": {"a": 0.087, "b": 0.085, "c": 0.089}}}, "ground_state": {"method": "r²SCAN", "program": "dft", "energy_above_hull_meV_per_atom": 0, "magnetic_order": "none"}, "notes_on_the_results": {"notes": ["The zone's boundary is listed only where a wave doubles the cell. The softest mode there has 30% of its kinetic energy on As, 28% on O, 24% on Ga and 18% on Al. Al moves furthest."]}, "run_times": {"this_property": ["r²SCAN single point (30 atoms, 32 k-points): 28 s on 4 vCPUs (AMD EPYC).", "r²SCAN single point, 121 runs: from 6 s (30 atoms, 32 k-points) to 29 s (60 atoms, 16 k-points) on 16 vCPUs (AMD EPYC), summing to 37 min.", "r²SCAN DFPT permittivity and Born charges with their ground state (30 atoms, 24 k-points, further k-points of its own for the field's response): 19 s on 16 vCPUs (AMD EPYC).", "phonopy, phonon spectrum and thermal properties from given force constants (30 atoms): 7 s on 4 vCPUs (AMD EPYC).", "phonopy, phonon density of states from given force constants (30 atoms): 3 s on 4 vCPUs (AMD EPYC).", "phonopy, phonon dispersion from given force constants (30 atoms): 2 s on 4 vCPUs (AMD EPYC).", "Together these used 10 vCPU-hours."]}}